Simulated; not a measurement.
{"series": "Ordered monolayers: R = 12,12,12-trifluorododecyl; bare Cu₂O(111); 3.23 molecules per nm²", "what_changes": "the head", "about": "These values are gathered from the members' own records, and the series may have further members that aren't given here. A pair of members is compared in the methods that have both. The methods disagree on it if two put it in opposite orders, each by more than any stated margin, and it's otherwise too close to tell if one is within that margin. Signs are counted likewise. A percentage is null where the mean size is within the margin. Agreement between methods doesn't show that they're right.", "quantities": [{"quantity": "the energy of the equation, per molecule, in eV", "methods_and_checks": ["Plane-wave PAW DFT in VASP 6.6.1, at 0 K with no vibrations. rev-vdW-DF2 relaxed the structures, and r²SCAN+rVV10, optB88-vdW and BEEF-vdW are single points on those. These calculations missed our marks against measured monolayers, as their changes of work function are off by 69 to 87%, mostly too negative, and their energies are unchecked. A second, harder search of 55 random layers found a packing over 0.1 eV lower for 3 of them, by up to 0.3 eV (16%). It moved their changes of work function, which depend strongly on the packing, by about 0.14 eV (12%) on average, and by up to 1.6 eV."], "members": [{"member": "R–COOH → RCOO* + H*", "note": "Protons moved as it relaxed. In each cell the molecules have given none to the face, where by the equation they give 1. The values are of the relaxed structure. One of the face's Cu has moved by 1.3 Å under the layer, and the values include that change of the face.", "rev-vdW-DF2": -2.43, "r²SCAN+rVV10": -2.54, "optB88-vdW": -2.91, "BEEF-vdW": -2.12}, {"member": "R–PO(OH)₂ → RPO₃H* + H*", "note": "One of the face's Cu has moved by 1.3 Å under the layer, and the values include that change of the face.", "rev-vdW-DF2": -3.09, "r²SCAN+rVV10": -3.25, "optB88-vdW": -3.62, "BEEF-vdW": -2.83}, {"member": "R–SH → RS* + H*", "note": "One of the face's Cu has moved by 1.7 Å under the layer, and the values include that change of the face.", "rev-vdW-DF2": -2.62, "r²SCAN+rVV10": -2.8, "optB88-vdW": -3.05, "BEEF-vdW": -2.39}], "agreement": {"margin": 0.1, "all methods": {"on_each_member's_sign": {"agree": 3, "disagree": 0}, "on_each_pair's_order": {"agree": 3, "disagree": 0}}, "r²SCAN+rVV10 against rev-vdW-DF2": {"on_each_member's_sign": {"agree": 3, "disagree": 0}, "on_each_pair's_order": {"agree": 3, "disagree": 0}, "mean_difference": -0.15, "mean_absolute_difference_as_percent_of_the_mean_size": 5.5, "mean_absolute_difference_in_changes_between_members_as_percent_of_their_mean_size": 10.6}, "optB88-vdW against rev-vdW-DF2": {"on_each_member's_sign": {"agree": 3, "disagree": 0}, "on_each_pair's_order": {"agree": 3, "disagree": 0}, "mean_difference": -0.48, "mean_absolute_difference_as_percent_of_the_mean_size": 17.7, "mean_absolute_difference_in_changes_between_members_as_percent_of_their_mean_size": 15.2}, "BEEF-vdW against rev-vdW-DF2": {"on_each_member's_sign": {"agree": 3, "disagree": 0}, "on_each_pair's_order": {"agree": 3, "disagree": 0}, "mean_difference": 0.267, "mean_absolute_difference_as_percent_of_the_mean_size": 9.8, "mean_absolute_difference_in_changes_between_members_as_percent_of_their_mean_size": 12.1}}}, {"quantity": "the change of work function, in eV", "methods_and_checks": ["Plane-wave PAW DFT in VASP 6.6.1, at 0 K with no vibrations. rev-vdW-DF2 relaxed the structures, and r²SCAN+rVV10, optB88-vdW and BEEF-vdW are single points on those. These calculations missed our marks against measured monolayers, as their changes of work function are off by 69 to 87%, mostly too negative, and their energies are unchecked. A second, harder search of 55 random layers found a packing over 0.1 eV lower for 3 of them, by up to 0.3 eV (16%). It moved their changes of work function, which depend strongly on the packing, by about 0.14 eV (12%) on average, and by up to 1.6 eV."], "members": [{"member": "R–COOH → RCOO* + H*", "note": "Protons moved as it relaxed. In each cell the molecules have given none to the face, where by the equation they give 1. The values are of the relaxed structure. One of the face's Cu has moved by 1.3 Å under the layer, and the values include that change of the face.", "rev-vdW-DF2": -0.42, "r²SCAN+rVV10": -0.45, "optB88-vdW": -0.42, "BEEF-vdW": -0.33}, {"member": "R–PO(OH)₂ → RPO₃H* + H*", "note": "One of the face's Cu has moved by 1.3 Å under the layer, and the values include that change of the face.", "rev-vdW-DF2": 0.13, "r²SCAN+rVV10": 0.15, "optB88-vdW": 0.14, "BEEF-vdW": 0.27}, {"member": "R–SH → RS* + H*", "note": "One of the face's Cu has moved by 1.7 Å under the layer, and the values include that change of the face.", "rev-vdW-DF2": -0.42, "r²SCAN+rVV10": -0.38, "optB88-vdW": -0.41, "BEEF-vdW": -0.3}], "agreement": {"margin": 0.3, "all methods": {"on_each_member's_sign": {"agree": 1, "disagree": 0, "too_close_to_tell": 2}, "on_each_pair's_order": {"agree": 2, "disagree": 0, "too_close_to_tell": 1}}, "r²SCAN+rVV10 against rev-vdW-DF2": {"on_each_member's_sign": {"agree": 2, "disagree": 0, "too_close_to_tell": 1}, "on_each_pair's_order": {"agree": 2, "disagree": 0, "too_close_to_tell": 1}, "mean_difference": 0.01, "mean_absolute_difference_as_percent_of_the_mean_size": 9.3, "mean_absolute_difference_in_changes_between_members_as_percent_of_their_mean_size": 12.7}, "optB88-vdW against rev-vdW-DF2": {"on_each_member's_sign": {"agree": 2, "disagree": 0, "too_close_to_tell": 1}, "on_each_pair's_order": {"agree": 2, "disagree": 0, "too_close_to_tell": 1}, "mean_difference": 0.00667, "mean_absolute_difference_as_percent_of_the_mean_size": 2.1, "mean_absolute_difference_in_changes_between_members_as_percent_of_their_mean_size": 1.8}, "BEEF-vdW against rev-vdW-DF2": {"on_each_member's_sign": {"agree": 1, "disagree": 0, "too_close_to_tell": 2}, "on_each_pair's_order": {"agree": 2, "disagree": 0, "too_close_to_tell": 1}, "mean_difference": 0.117, "mean_absolute_difference_as_percent_of_the_mean_size": 36.1, "mean_absolute_difference_in_changes_between_members_as_percent_of_their_mean_size": 9.1}}}]}